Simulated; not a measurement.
{"series": "Single impacts of Ar at 50 eV on amorphous Si₃N₄, at 30° from the normal, aimed at point 1 of an evenly scattered sequence", "what_changes": "the surface's ending or coverage, and with it the atoms at the aim", "about": "These values are gathered from the members' own records, and the series may have further members that aren't given here. A pair of members is compared in the methods that have both. The methods disagree on it if two put it in opposite orders, each by more than any stated margin, and it's otherwise too close to tell if one is within that margin. Signs are counted likewise. A percentage is null where the mean size is within the margin. Agreement between methods doesn't show that they're right.", "quantities": [{"quantity": "the projectile's greatest depth beneath the top layer of Si atoms, in Å", "methods_and_checks": ["Each value is from one trajectory of a neutral atom into a slab at rest, by Born–Oppenheimer dynamics in VASP in the functional that is named. It hasn't been checked against measurements. That layer's height is the one above which the slab at rest has about one such atom per 30 Å²."], "members": [{"member": "a rearranged form of amorphous Si₃N₄ with F and NH", "note": "Its highest Si, which is bonded to 3 N and 1 F, lies 0.5 Å above that layer, and its highest atom of any kind 2.0 Å. Its own record lists a doubt.", "r²SCAN": -0.99}, {"member": "a rearranged form of amorphous Si₃N₄ with NH₂ and NH", "note": "Its highest Si, which is bonded to 4 N, lies 1.3 Å above that layer, and its highest atom of any kind 3.6 Å. Its own record lists a doubt.", "r²SCAN": 3.0}]}, {"quantity": "the greatest kinetic energy of any of the slab's atoms, in eV", "methods_and_checks": ["Each value is from one trajectory of a neutral atom into a slab at rest, by Born–Oppenheimer dynamics in VASP in the functional that is named. It hasn't been checked against measurements."], "members": [{"member": "a rearranged form of amorphous Si₃N₄ with F and NH", "note": "Its own record lists a doubt.", "r²SCAN": 18.34}, {"member": "a rearranged form of amorphous Si₃N₄ with NH₂ and NH", "note": "Its own record lists a doubt.", "r²SCAN": 14.16}]}, {"quantity": "the potential energy at the step with the greatest force on the projectile, in eV", "methods_and_checks": ["Single points in VASP on structures from one r²SCAN trajectory for each member, counted from the slab at rest and the projectile far away. All the methods share those structures, and what an impact leaves is partly chance, so their agreement doesn't make a jump between members a trend. No such energy has been checked against a measurement."], "members": [{"member": "a rearranged form of amorphous Si₃N₄ with F and NH", "note": "Its own record lists a doubt.", "r²SCAN": 13.98, "r²SCAN+rVV10": 13.81, "PBEsol": 13.12, "RPBE": 14.24}, {"member": "a rearranged form of amorphous Si₃N₄ with NH₂ and NH", "note": "Its own record lists a doubt.", "r²SCAN": 19.67, "r²SCAN+rVV10": 19.44, "PBEsol": 18.48, "RPBE": 20.13}], "agreement": {"margin": 0.2, "all methods": {"on_each_member's_sign": {"agree": 2, "disagree": 0}, "on_each_pair's_order": {"agree": 1, "disagree": 0}}, "r²SCAN+rVV10 against r²SCAN": {"on_each_member's_sign": {"agree": 2, "disagree": 0}, "on_each_pair's_order": {"agree": 1, "disagree": 0}, "mean_difference": -0.2, "mean_absolute_difference_as_percent_of_the_mean_size": 1.2, "mean_absolute_difference_in_changes_between_members_as_percent_of_their_mean_size": 1.1}, "PBEsol against r²SCAN": {"on_each_member's_sign": {"agree": 2, "disagree": 0}, "on_each_pair's_order": {"agree": 1, "disagree": 0}, "mean_difference": -1.03, "mean_absolute_difference_as_percent_of_the_mean_size": 6.1, "mean_absolute_difference_in_changes_between_members_as_percent_of_their_mean_size": 5.8}, "RPBE against r²SCAN": {"on_each_member's_sign": {"agree": 2, "disagree": 0}, "on_each_pair's_order": {"agree": 1, "disagree": 0}, "mean_difference": 0.36, "mean_absolute_difference_as_percent_of_the_mean_size": 2.1, "mean_absolute_difference_in_changes_between_members_as_percent_of_their_mean_size": 3.5}}}]}